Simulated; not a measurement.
{"material": "Fm-3m SrF₂(111) on P-3m1 MgAl₂C₂(0001)", "family": "junctions of semiconductors and insulators", "design": {"substrate": "MgAl2C2", "film": "SrF2", "fit": 1}, "method": "One abrupt interface between two stoichiometric slabs in vacuum, at 0 K, with the film strained to the substrate. Indices are on the axes of each space group's standard setting. Each crystal was relaxed beforehand in r²SCAN+rVV10 in VASP. The learned potential PET-MAD ranked its faces and endings, and with D3 chose the arrangement, and but for magnetic metals and some other magnets set the film's thinning and inner displacements and each slab's far face, which DFT holds as they are. r²SCAN+rVV10 in our DFT code (PAW, 480 eV, dipole correction) relaxed up to 6 Å on each side of the interface, and the same atoms of each slab alone, for up to three pairs of endings. The values are those of the pair with the highest work of separation less the cost of its two cuts, which is the potential's less what the bare slabs gain in DFT. Band edges are those of the unstrained bulk crystals in HSE06, plus any spin–orbit shift from r²SCAN in VASP, lined up by the atoms' potentials in each slab's middle, and followed to the interface along any field there.", "check_against_measurements": {"summary": "The valence offsets were compared with published measurements on 103 pairs, whatever face was measured, and the conduction offsets on 40, many of them derived from measured gaps. They were 0.91 and 0.93 eV off (root mean square). Half of the valence offsets were within 0.38 eV, but 19 missed by over 1 eV, and the worst by 3.9 eV. Sorted afterwards, those with a face that is said to be made neutral by a partly filled plane, or with a warning of a field, did no better than predicting no change, and those with a gap of over 6 eV were about 1.2 eV off. The work and the dipole are unchecked. About a fifth of the library was added after this comparison: most of its magnets, ordered alloys and semimetals, every crystal of over 24 atoms, and those with Pr, Nd or a noble gas.", "properties": {"valence offset": {"bar": "missed, with a mean error in a change of 0.92 eV, against a bar of 0.35 and 1.76 for predicting no change", "least_change_taken_as_resolved": "0.95 eV"}, "conduction offset": {"bar": "missed, with a mean error in a change of 0.70 eV, against a bar of 0.35 and 1.42 for predicting no change", "least_change_taken_as_resolved": "0.95 eV"}}}, "known_limit": "Our DFT code often warns that a k-mesh, which is shifted off Γ, lacks the crystal's symmetry. For 107 bulk crystals with that warning, the HSE06 gaps were within 0.1 eV of VASP's. Its effect on the slabs is untested.", "warnings": ["Nothing tests how far the two crystals would react in time, or whether this interface could be grown. Other faces, endings or oxygen contents can give very different values."], "caution": "Some of these results are doubtful; see the notes after them.", "substrate": {"formula": "MgAl2C2", "space_group": "P-3m1", "lattice_lengths_A": [3.366, 3.366, 5.76], "face": "(0001)", "cells_in_the_ending": 1, "outer_planes_before_relaxing": "Al, C at 0.5 Å, Mg at 2.0 Å", "on_the_relaxed_bare_face": "each element's outermost atom lies at a depth of 0.0 Å for Al, 0.4 Å for C and 2.0 Å for Mg", "hse06_gap_eV": 2.53, "r2scan_rvv10_gap_without_spin_orbit_coupling_eV": 2.13, "spin_orbit_coupling_included": false, "bare_ionisation_energy_eV": 4.28, "bare_electron_affinity_eV": 1.75}, "film": {"formula": "SrF2", "space_group": "Fm-3m", "lattice_lengths_A": [5.774, 5.774, 5.774], "face": "(111)", "cells_in_the_ending": 1, "outer_planes_before_relaxing": "F, Sr at 0.8 Å, F at 1.7 Å", "on_the_relaxed_bare_face": "each element's outermost atom lies at a depth of 0.0 Å for F and 0.9 Å for Sr", "note": "The lattice lengths are the unstrained crystal's, and the bare levels the strained film's.", "hse06_gap_eV": 9.07, "r2scan_rvv10_gap_without_spin_orbit_coupling_eV": 7.5, "spin_orbit_coupling_included": true, "bare_ionisation_energy_eV": 9.84, "bare_electron_affinity_eV": 0.77}, "fit": "3 cells of SrF₂(111) on 4 of MgAl₂C₂(0001), with [11-2] along [11-20], in 39.3 Å² and 134 atoms; the film is strained by −4.8% and −4.8% in the plane and +4.8% along its normal", "values": {"valence_offset_eV": -6.93, "conduction_offset_eV": -0.38, "work_of_separation_J_per_m2": 0.33, "shortest_distance_across_A": 1.85, "interface_dipole_eV": -1.36, "alignment": "staggered (type II), with the lower conduction edge in SrF₂ and the higher valence edge in MgAl₂C₂"}, "standard_errors": {}, "definitions": {"valence_offset_eV": "The film's valence edge less the substrate's.", "conduction_offset_eV": "The film's conduction edge less the substrate's.", "work_of_separation_J_per_m2": "The energy to part the interface into two relaxed slabs, with the film still strained.", "shortest_distance_across_A": "The shortest distance between an atom of the substrate and one of the film.", "interface_dipole_eV": "How far joining raises the film's levels against the substrate's, from where a common vacuum level puts them."}, "search": ["the learned potential PET-MAD, with D3's dispersion, relaxed 32 placings, and has a work of separation of 0.60 J/m² for this one", "MgAl₂C₂ ends, before relaxing and in one cell of its face, in Al, C at 0.5 Å, Mg at 2.0 Å", "SrF₂ ends, before relaxing and in one cell of its face, in F, Sr at 0.8 Å, F at 1.7 Å"], "other_endings": [], "bonding": "shortest distance across 1.85 Å (F–Al, the film's atom first); contacts within 1.17 times their covalent radii and 0.7 Å of both atoms' shortest: F–Al 5.1 per nm² at 1.85–2.07 Å, Sr–Al 2.5 per nm² at 3.27 Å", "structure": {"cell_A": [[6.732, 0.0, 0.0], [-3.366, 5.83, 0.0], [0.0, 0.0, 56.0]], "symbols": "Al C Mg C Al Al C Mg C Al Al C Mg C Al Al C Mg C Al Al C Mg C Al Al C Mg C Al Al C Mg C Al Al C Mg C Al Al C Mg C Al Al C Mg C Al Al C Mg C Al Al C Mg C Al Al C Mg C Al Al C Mg C Al Al C Mg C Al Al C Mg C Al F Sr F F Sr F F Sr F F Sr F F Sr F F Sr F F Sr F F Sr F F Sr F F Sr F F Sr F F Sr F F Sr F F Sr F F Sr F F Sr F F Sr F F Sr F", "substrate_atoms": 80, "positions_from_the_learned_potential_A": [[1.68, 0.98, 6.55], [-0.0, 1.95, 6.98], [0.0, 0.0, 8.56], [1.68, 0.97, 10.12], [-0.0, 1.94, 10.58], [1.68, 0.97, 12.31], [0.0, 1.94, 12.78], [0.0, 0.0, 14.33], [1.68, 0.97, 15.88], [0.0, 1.94, 16.35], [1.68, 0.97, 18.07], [0.0, 1.94, 18.54], [0.0, 0.0, 20.09], [1.68, 0.97, 21.65], [0.0, 1.94, 22.11], [1.69, 0.98, 23.86], [0.0, 1.95, 24.29], [-3.35, 5.81, 25.93], [1.67, 0.88, 27.53], [0.01, 1.94, 27.92], [-0.0, 3.89, 6.55], [-1.68, 4.86, 6.98], [-1.68, 2.92, 8.56], [0.0, 3.89, 10.12], [-1.68, 4.86, 10.58], [0.0, 3.89, 12.31], [-1.68, 4.86, 12.78], [5.05, 2.92, 14.33], [0.0, 3.89, 15.88], [-1.68, 4.86, 16.35], [0.0, 3.89, 18.07], [-1.68, 4.86, 18.54], [5.05, 2.92, 20.09], [0.0, 3.89, 21.65], [-1.68, 4.86, 22.11], [-0.0, 3.89, 23.82], [-1.68, 4.86, 24.3], [-1.62, 2.91, 25.86], [0.04, 3.87, 27.4], [-1.66, 4.74, 27.96], [5.05, 0.98, 6.55], [3.37, 1.95, 6.98], [3.37, 0.0, 8.56], [5.05, 0.97, 10.12], [3.37, 1.94, 10.58], [5.05, 0.97, 12.31], [3.37, 1.94, 12.78], [3.37, -0.0, 14.33], [5.05, 0.97, 15.88], [3.37, 1.94, 16.35], [5.05, 0.97, 18.07], [3.37, 1.94, 18.54], [3.37, -0.0, 20.09], [5.05, 0.97, 21.65], [3.37, 1.94, 22.11], [5.05, 0.97, 23.87], [3.37, 1.95, 24.28], [-0.01, 5.74, 25.88], [5.04, 1.01, 27.33], [3.32, 1.93, 27.65], [3.37, 3.89, 6.55], [1.68, 4.86, 6.98], [1.68, 2.92, 8.56], [3.37, 3.89, 10.12], [1.68, 4.86, 10.58], [3.37, 3.89, 12.31], [1.68, 4.86, 12.78], [1.68, 2.92, 14.33], [3.37, 3.89, 15.88], [1.68, 4.86, 16.35], [3.37, 3.89, 18.07], [1.68, 4.86, 18.54], [1.68, 2.92, 20.09], [3.37, 3.89, 21.65], [1.68, 4.86, 22.11], [3.37, 3.88, 23.86], [1.68, 4.85, 24.28], [1.62, 3.02, 25.86], [3.33, 3.89, 27.42], [1.67, 4.93, 27.94], [3.87, 1.87, 49.45], [1.63, 1.87, 48.52], [-0.62, 5.76, 47.58], [1.63, 1.88, 45.97], [-0.62, 5.76, 45.04], [3.87, 1.88, 44.11], [-0.62, 5.76, 42.47], [3.87, 1.88, 41.54], [1.63, 1.88, 40.61], [3.87, 1.88, 38.97], [1.63, 1.88, 38.05], [-0.62, 5.76, 37.12], [1.63, 1.88, 35.48], [-0.61, 5.79, 34.63], [3.85, 1.88, 33.62], [2.77, 0.15, 31.67], [4.14, 1.88, 30.74], [-0.08, 1.9, 29.77], [0.5, 3.82, 49.45], [-1.74, 3.82, 48.52], [-0.62, 1.87, 47.58], [-1.74, 3.82, 45.97], [-0.62, 1.88, 45.04], [0.5, 3.82, 44.11], [-0.62, 1.88, 42.47], [0.5, 3.82, 41.54], [-1.74, 3.82, 40.61], [0.5, 3.82, 38.97], [-1.74, 3.82, 38.05], [-0.62, 1.88, 37.12], [-1.74, 3.82, 35.48], [-0.64, 1.87, 34.64], [0.52, 3.88, 33.58], [-0.67, 1.87, 32.14], [0.42, 3.84, 31.17], [-1.68, 4.17, 29.89], [-2.86, 5.76, 49.45], [1.63, 5.76, 48.52], [2.75, 3.82, 47.58], [1.63, 5.76, 45.97], [2.74, 3.82, 45.04], [-2.86, 5.76, 44.11], [2.75, 3.82, 42.47], [-2.86, 5.76, 41.54], [1.63, 5.76, 40.61], [-2.86, 5.76, 38.97], [1.63, 5.76, 38.05], [2.75, 3.82, 37.12], [1.63, 5.76, 35.48], [2.76, 3.79, 34.63], [-2.84, 5.7, 33.57], [2.77, 3.61, 31.67], [-2.93, 5.76, 31.15], [1.69, 5.37, 29.86]], "relaxed_positions_A": [[1.68, 0.98, 6.55], [-0.0, 1.95, 6.98], [0.0, 0.0, 8.56], [1.68, 0.97, 10.12], [-0.0, 1.94, 10.58], [1.68, 0.97, 12.31], [0.0, 1.94, 12.78], [0.0, 0.0, 14.33], [1.68, 0.97, 15.88], [0.0, 1.94, 16.35], [1.68, 0.97, 18.07], [0.0, 1.94, 18.54], [0.0, 0.0, 20.09], [1.68, 0.97, 21.65], [0.0, 1.94, 22.11], [1.69, 0.98, 23.86], [-0.0, 1.95, 24.31], [-3.4, 5.86, 25.89], [1.69, 0.97, 27.44], [0.0, 1.96, 27.95], [-0.0, 3.89, 6.55], [-1.68, 4.86, 6.98], [-1.68, 2.92, 8.56], [0.0, 3.89, 10.12], [-1.68, 4.86, 10.58], [0.0, 3.89, 12.31], [-1.68, 4.86, 12.78], [5.05, 2.92, 14.33], [0.0, 3.89, 15.88], [-1.68, 4.86, 16.35], [0.0, 3.89, 18.07], [-1.68, 4.86, 18.54], [5.05, 2.92, 20.09], [0.0, 3.89, 21.65], [-1.68, 4.86, 22.11], [-0.0, 3.9, 23.82], [-1.68, 4.86, 24.31], [-1.62, 2.89, 25.84], [0.04, 3.91, 27.47], [-1.65, 4.85, 27.81], [5.05, 0.98, 6.55], [3.37, 1.95, 6.98], [3.37, 0.0, 8.56], [5.05, 0.97, 10.12], [3.37, 1.94, 10.58], [5.05, 0.97, 12.31], [3.37, 1.94, 12.78], [3.37, 0.0, 14.33], [5.05, 0.97, 15.88], [3.37, 1.94, 16.35], [5.05, 0.97, 18.07], [3.37, 1.94, 18.54], [3.37, 0.0, 20.09], [5.05, 0.97, 21.65], [3.37, 1.94, 22.11], [5.05, 0.97, 23.83], [3.37, 1.95, 24.3], [0.04, 5.83, 25.85], [5.04, 1.04, 27.37], [3.35, 1.99, 27.72], [3.37, 3.89, 6.55], [1.68, 4.86, 6.98], [1.68, 2.92, 8.56], [3.37, 3.89, 10.12], [1.68, 4.86, 10.58], [3.37, 3.89, 12.31], [1.68, 4.86, 12.78], [1.68, 2.92, 14.33], [3.37, 3.89, 15.88], [1.68, 4.86, 16.35], [3.37, 3.89, 18.07], [1.68, 4.86, 18.54], [1.68, 2.92, 20.09], [3.37, 3.89, 21.65], [1.68, 4.86, 22.11], [3.37, 3.89, 23.85], [1.68, 4.86, 24.3], [1.61, 3.02, 25.89], [3.34, 3.96, 27.49], [1.66, 4.96, 27.97], [3.87, 1.72, 49.49], [1.63, 1.72, 48.55], [-0.62, 5.6, 47.61], [1.63, 1.72, 46.0], [-0.62, 5.61, 45.07], [3.87, 1.72, 44.14], [-0.62, 5.61, 42.5], [3.87, 1.72, 41.57], [1.63, 1.72, 40.65], [3.87, 1.72, 39.01], [1.63, 1.72, 38.08], [-0.62, 5.61, 37.15], [1.63, 1.72, 35.51], [-0.62, 5.63, 34.57], [3.88, 1.72, 33.68], [2.76, -0.05, 31.93], [4.08, 1.69, 30.89], [0.04, 1.75, 29.79], [0.51, 3.66, 49.49], [-1.74, 3.66, 48.55], [-0.62, 1.72, 47.61], [-1.74, 3.66, 46.0], [-0.62, 1.72, 45.07], [0.51, 3.66, 44.14], [-0.62, 1.72, 42.5], [0.51, 3.66, 41.57], [-1.74, 3.66, 40.65], [0.5, 3.66, 39.01], [-1.74, 3.66, 38.08], [-0.62, 1.72, 37.15], [-1.74, 3.66, 35.51], [-0.62, 1.72, 34.62], [0.49, 3.7, 33.65], [-0.63, 1.67, 32.19], [0.44, 3.67, 31.16], [-1.74, 3.76, 30.42], [-2.86, 5.6, 49.49], [1.63, 5.6, 48.55], [2.75, 3.66, 47.61], [1.63, 5.61, 46.0], [2.75, 3.66, 45.07], [-2.86, 5.61, 44.14], [2.75, 3.66, 42.5], [-2.86, 5.61, 41.57], [1.63, 5.61, 40.65], [-2.86, 5.61, 39.01], [1.63, 5.61, 38.08], [2.75, 3.66, 37.15], [1.63, 5.61, 35.51], [2.75, 3.64, 34.56], [-2.86, 5.56, 33.63], [2.72, 3.49, 31.94], [-2.92, 5.58, 31.12], [1.65, 5.36, 30.0]], "largest_force_eV_per_A": 0.079}, "notes_on_the_results": {"warnings": ["In the slab of SrF₂, the elements' potentials have shifted from the bulk's by amounts that differ by 0.39 eV, and their mean places its edges.", "The joined cell has rearranged, moving an atom of F in SrF₂ by 1.6 Å, and another search could end elsewhere."]}, "run_times": ["structure search with the learned potential PET-MAD and D3 (134 atoms): 298 s on 16 vCPUs (AMD EPYC).", "r²SCAN+rVV10 potentials and edges of a bulk crystal in our DFT code, 2 runs (3 to 5 atoms): 4 to 8 s each on 16 vCPUs (AMD EPYC, Intel Xeon).", "HSE06 band edges of a bulk crystal in our DFT code, 2 runs (3 to 5 atoms): 6 to 9 s each on 16 vCPUs (AMD EPYC, Intel Xeon).", "r²SCAN+rVV10 relaxation of a slab in our DFT code, 3 runs (54 to 134 atoms): 77 to 1,499 s each on 16 vCPUs (AMD EPYC, Intel Xeon).", "r²SCAN+rVV10 single point of a slab in our DFT code, 3 runs (54 to 134 atoms): 28 to 260 s each on 16 vCPUs (AMD EPYC, Intel Xeon)."]}